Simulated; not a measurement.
{"formula": "Mg2Pt3Al9", "space_group": "Cmcm", "property": "plasma frequency and Fermi velocity", "method": {"name": "r²SCAN", "program": "The DFT code and BoltzTraP2 26.3.1", "known_error": "In our tests on 28 metals, its plasma frequencies missed the measured ones by 13% in the median and were mostly too high, most of all in the magnets Fe and FeSn, at 1.7 and 2.6 times the measured."}, "notes": ["BoltzTraP2 interpolated the bands from 564 irreducible k-points. The sums over the Fermi surface are at 300 K, without spin–orbit coupling. The plasma frequency is Drude's, unscreened. All electrons are taken to have one mean free path λ, which isn't calculated. Correlations that make electrons heavier are left out."], "structure": {"cell": {"a": 12.958, "b": 7.512, "c": 9.365}, "sites": [["Mg", "8g", 0.1619, 0.166, 0.25], ["Pt", "4a", 0, 0, 0], ["Pt", "8e", 0.3296, 0, 0], ["Al", "4c", 0, 0.8722, 0.25], ["Al", "8f", 0, 0.3307, 0.066], ["Al", "8g", 0.1048, 0.5572, 0.25], ["Al", "16h", 0.1689, 0.1657, 0.5795]], "relaxed_in": "r²SCAN", "starting_structure": "a guess, made by putting other elements into another crystal's structure, and relaxing or resizing it with learned potentials"}, "values": {"plasma_frequency_eV": 3.2, "rms_fermi_velocity_1e5_m_per_s": 6.17, "resistivity_times_mean_free_path_1e-16_ohm_m2": 32.5, "lowest_plasma_frequency_eV": 2.44, "highest_plasma_frequency_eV": 3.55, "resistivity_times_mean_free_path_along_best_axis_1e-16_ohm_m2": 25.2, "resistivity_times_mean_free_path_along_worst_axis_1e-16_ohm_m2": 54.4}, "ground_state": {"method": "r²SCAN", "program": "dft", "energy_above_hull_meV_per_atom": 28, "magnetic_order": "none"}, "notes_on_the_results": {"notes": ["The plasma frequency is 3.55 eV along b, 3.47 along a and 2.44 along c, with a root mean square of 3.20. On their own k-mesh, these sums have 0.17 states per eV and atom at the Fermi level.", "The resistivity times λ is 25.2 × 10⁻¹⁶ Ω m² along b, 29.3 along a and 54.4 along c, with a harmonic mean of 32.5."]}, "run_times": {"this_property": ["r²SCAN single point with band energies, 7 runs (28 atoms, 96 k-points): from 12 s (bands at 37 k-points) to 3.9 min (bands at 564 k-points) on 16 vCPUs, summing to 6.9 min.", "BoltzTraP2, band interpolation and Boltzmann transport, 4 runs (28 atoms, 8 bands): from 4 s (37 irreducible k-points) to 7 s (564 irreducible k-points) on 4 vCPUs (AMD EPYC), summing to 19 s.", "Together these used 1.9 vCPU-hours."]}}